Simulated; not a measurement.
{"series": "Pairs of Ga on a site of Al with a defect on a site of O in α-Al2O3, at the charge 0", "what_changes": "the partner", "about": "These values are gathered from the members' own records, and the series may have further members that aren't given here. A pair of members is compared in the methods that have both. The methods disagree on it if two put it in opposite orders, each by more than any stated margin, and it's otherwise too close to tell if one is within that margin. Signs are counted likewise. A percentage is null where the mean size is within the margin. Agreement between methods doesn't show that they're right.", "quantities": [{"quantity": "the relaxation volume, in Å³", "methods_and_checks": ["Plane-wave PAW DFT, from supercells' stresses, with each method on its own lattice. Against measurements, and as a share of their mean size, HSE06 missed the volumes of 12 dopants in Si, Ge, GaAs and diamond by 20% on average, the pressure shifts of 16 levels in Si, Ge, GaAs and InP by 19%, and the traceless dipoles of 6 defects in Si and diamond by 26%, with every clear sign right. Most of those levels' shifts are largely the band's own. No other host was checked, and so no oxide or nitride."], "members": [{"member": "C on a site of O", "HSE06": 8.2, "DD-r²SCAN": 8.1, "r²SCAN": 8.2}, {"member": "N on a site of O", "HSE06": 5.2, "DD-r²SCAN": 5.1, "r²SCAN": 5.1}, {"member": "a vacancy of O", "HSE06": 1.3, "DD-r²SCAN": 1.1, "r²SCAN": 1.3}], "agreement": {"margin": 0.7, "all methods": {"on_each_member's_sign": {"agree": 3, "disagree": 0}, "on_each_pair's_order": {"agree": 3, "disagree": 0}}, "DD-r²SCAN against HSE06": {"on_each_member's_sign": {"agree": 3, "disagree": 0}, "on_each_pair's_order": {"agree": 3, "disagree": 0}, "mean_difference": -0.133, "mean_absolute_difference_as_percent_of_the_mean_size": 2.7, "mean_absolute_difference_in_changes_between_members_as_percent_of_their_mean_size": 1.4}, "r²SCAN against HSE06": {"on_each_member's_sign": {"agree": 3, "disagree": 0}, "on_each_pair's_order": {"agree": 3, "disagree": 0}, "mean_difference": -0.0333, "mean_absolute_difference_as_percent_of_the_mean_size": 0.7, "mean_absolute_difference_in_changes_between_members_as_percent_of_their_mean_size": 1.4}}}]}